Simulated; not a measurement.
{"property": "nucleation of a metal on a surface: a small cluster, flat against heaped", "metal": "Mg", "atoms": 3, "substrate": "bare cubic TaN(100), distorted", "series": ["Mg clusters on bare cubic TaN(100), distorted, by the number of atoms", "Clusters of 3 atoms on bare cubic TaN(100), distorted, by the metal", "Clusters of 3 Mg atoms, by the substrate"], "slab": "The slab was cut from the bulk crystal, with 3 atomic layers. The lowest is held at the bulk's places. Its cell has 96 atoms. Real cubic TaN has vacancies. This perfect, thin slab distorts, which in r²SCAN+rVV10 lifts one top N in four and lowers the energy by about 0.17 eV for each top Ta. That pattern is this cell's, not a measured one, and another functional or an adsorbate can change it. ", "method": "Plane-wave PAW DFT, with a dipole correction, a 3×3 k-mesh and 0.15 eV of Gaussian smearing, from which the energies are extrapolated to none. PBEsol (cutoff 510 eV) chose the structures. r²SCAN+rVV10 (510 eV) and RPBE (510 eV) relaxed those again wherever they give a value, with no wider search. All are on r²SCAN+rVV10's lattice. In the DFT code each final energy had a search for lower electronic states with collinear spins, which doesn't try every magnetic order. There is no spin–orbit, zero-point or thermal term, and no vibrations were calculated. The free atom is in each method's lowest state, which needn't be the real atom's.", "search": "The learned potentials PET-MAD-S v1.6.0 and PET-OMat-S v1.0.0 (with D3) and a third one relaxed 370 random, grown and altered starts, and any that split or came within 4.3 Å of its periodic image was dropped. PBEsol at 450 eV on a 2×2 k-mesh shifted off Γ began to relax 15 of their low structures, and went on with 5, of which 2 had the full settings. A potential also chose some of the relaxations' steps, but every structure here ends on DFT's own forces (at most 0.06 eV/Å, or 0.08 in the other relaxed methods).", "definitions": "A cluster is heaped if an atom sits on top of others, or stands over 1.2 Å above one and clearly further from the slab, so an upright one counts. Any other is called flat, and can be tilted, puckered or even three-dimensional. Either may be a saddle. One under which a bond of the slab has parted counts apart, as reacted. Reactions, alloying and defects weren't searched for. But for their difference, the energies are of the lower of flat and heaped, and a positive binding is a gain.", "known_errors": "This method missed our own marks against measurements. In r²SCAN+rVV10, dimers' binding on metals had a median error of 47% (0.09 eV; always guessing the measured median gives 34%), too strong in 6 of 14, with the right sign in 10 of 11 changes over 0.1 eV. Lone atoms' binding, nearly all on metals, had a median error of 26% (0.53 eV; always guessing the measured median gives 15%), too strong in 21 of 26, with the right sign in 48 of 62 changes over 0.1 eV. Whether the flat cluster of six is the lower gave the observed wetting in 50 of 59 pairs, and wrongly said 'wets' in 9 and 'does not wet' in 0, while guessing that metals alone are wetted gets 50. No nitride, silica or passivated face was among these. A search of twice the effort from another seed, on 25 random pairs of this sort, ended over 0.1 eV lower for 8 of 129 structures and as much higher for 1 (by at most 1.2 eV, or 11% of that one's binding against free atoms). It found 6 forms that the first hadn't, and missed 3. With a denser mesh (and a metal one layer thicker) or a wider sheet, the binding per atom of 12 clusters of four against free atoms moved by at most 0.09 eV (2%). Heaped less flat moved by at most 0.11 eV (10% of its mean size), but for one case whose new search missed the lowest heap, by 2.0 eV.", "doubts": ["Some of these results are doubtful; see the notes after them."], "energies_eV": {"heaped less flat, for the whole cluster (positive if flat is lower)": {"PBEsol": 1.3, "RPBE": 0.88}, "binding per atom, against lone adatoms": {"PBEsol": 0.39, "r²SCAN+rVV10": 0.41, "RPBE": 0.37}, "binding of the last atom, against a lone adatom": {"PBEsol": 0.62, "r²SCAN+rVV10": 0.65, "RPBE": 0.6}, "energy per atom over the bulk metal": {"PBEsol": 0.09, "r²SCAN+rVV10": 0.08, "RPBE": 0.28}, "binding per atom, against free atoms": {"PBEsol": 1.63, "r²SCAN+rVV10": 1.74, "RPBE": 1.05}}, "agreement_on_the_sign": {"heaped less flat, for the whole cluster (positive if flat is lower)": "all 2 methods agree", "binding per atom, against lone adatoms": "all 3 methods agree"}, "changes_of_form": ["In r²SCAN+rVV10 the heaped cluster became flat."], "structures_in_PBEsol": {"surface_cell_ang": [[12.41, 0.0], [0.0, 12.41]], "flat": {"shape": "a line", "raised_atoms": 0, "distances_between_neighbours_ang": [3.08, 3.08], "each_atom's_nearest_in_the_slab_ang": ["N 2.15", "N 2.16", "N 2.15"], "heights_over_the_clean_slab's_highest_atom_but_H_ang": [1.8, 1.82, 1.8], "largest_move_of_a_slab_atom_but_H_ang": 0.14, "atoms'_Hirshfeld_moments_muB": [0.0, 0.0, 0.0], "moment_of_the_cell_muB": 0.0, "work_function_eV": 3.52, "binding_within_the_cluster_lifted_off_and_frozen_eV": 0.32, "binding_of_that_frozen_cluster_to_the_slab_eV": 4.56, "distance_to_its_periodic_image_ang": 6.3, "atoms_from_its_middle_ang": ["Mg -0.03 -3.08 -0.01", "Mg 0.07 0.00 0.01", "Mg -0.03 3.08 -0.01"], "nearest_slab_atoms_ang": ["N 0.00 -3.08 -2.16", "N 0.00 3.08 -2.16", "N 0.05 0.00 -2.14", "Ta 1.71 1.63 -2.15", "Ta 1.71 -1.63 -2.15", "Ta -1.66 -1.46 -2.15", "Ta -1.66 1.46 -2.15", "Ta 1.67 4.60 -2.15", "Ta 1.67 -4.60 -2.15", "Ta -1.61 4.74 -2.14", "Ta -1.61 -4.74 -2.14"]}, "heaped": {"shape": "planar", "raised_atoms": 1, "distances_between_neighbours_ang": [3.09, 3.09, 3.1], "each_atom's_nearest_in_the_slab_ang": ["N 5.09", "N 2.17", "N 2.17"], "heights_over_the_clean_slab's_highest_atom_but_H_ang": [4.5, 1.82, 1.82], "largest_move_of_a_slab_atom_but_H_ang": 0.13, "atoms'_Hirshfeld_moments_muB": [0.0, 0.0, 0.0], "moment_of_the_cell_muB": 0.0, "work_function_eV": 3.49, "binding_within_the_cluster_lifted_off_and_frozen_eV": 0.69, "binding_of_that_frozen_cluster_to_the_slab_eV": 2.89, "distance_to_its_periodic_image_ang": 9.3, "atoms_from_its_middle_ang": ["Mg 0.01 0.00 1.79", "Mg -0.07 1.55 -0.89", "Mg 0.06 -1.55 -0.89"], "nearest_slab_atoms_ang": ["N -0.04 1.55 -3.06", "N 0.03 -1.55 -3.06", "Ta -1.68 -0.09 -3.04", "Ta 1.67 0.09 -3.04", "Ta -1.66 -3.05 -3.06", "Ta 1.65 3.05 -3.06", "Ta -1.65 3.20 -3.07", "Ta 1.64 -3.20 -3.07"]}}, "lone_adatom": {"binding_against_the_free_atom_eV": {"PBEsol": 1.24, "r²SCAN+rVV10": 1.33, "RPBE": 0.68}, "in_PBEsol": {"each_atom's_nearest_in_the_slab_ang": ["N 2.14"], "heights_over_the_clean_slab's_highest_atom_but_H_ang": [1.79], "largest_move_of_a_slab_atom_but_H_ang": 0.14, "bader_charge_e": 0.72, "atoms'_Hirshfeld_moments_muB": [0.0], "moment_of_the_cell_muB": 0.0, "work_function_eV": 3.53}}, "free_atom's_unpaired_electrons": {"PBEsol": 0.0, "r²SCAN+rVV10": 0.0, "RPBE": 0.0}, "bulk_metal_cohesive_energy_eV": {"PBEsol": 1.72, "r²SCAN+rVV10": 1.82, "RPBE": 1.33}, "clean_slab_in_PBEsol": {"work_function_eV": 3.39}, "other_runs": "Those of the lone adatom, the clean slab and the other references are in this pair's record of two atoms, and each smaller cluster's in its own.", "notes_on_the_results": {"doubts": ["The clean slab is magnetic in r²SCAN+rVV10, which may be an artefact, and the energies there include whatever of that magnetism the metal quenches."]}, "run_times": ["relaxations with a learned potential, and not DFT, 4 runs (99 atoms): 1 to 19 s each on one shared H100.", "search for a cluster's structures on the learned potential PET-MAD-S v1.6.0 (99 atoms): 323 s on 8 vCPUs (AMD EPYC).", "search for a cluster's structures on the learned potential PET-OMat-S v1.0.0 (99 atoms): 268 s on 8 vCPUs (Intel Xeon).", "PBEsol points of a first look at a cluster, in the DFT code, 6 runs (99 atoms): 88 to 136 s each on 8 vCPUs (AMD EPYC).", "PBEsol points of a first look at a cluster (first steps chosen on PET-MAD-S v1.6.0, corrected to them), in the DFT code, 2 runs (99 atoms): 116 to 159 s each on 8 vCPUs (AMD EPYC).", "PBEsol points of a first look at a cluster (first steps chosen on PET-OMat-S v1.0.0, corrected to them), in the DFT code, 7 runs (99 atoms): 106 to 148 s each on 8 vCPUs (AMD EPYC, Intel Xeon).", "PBEsol points that relax a cluster (first steps chosen on PET-OMat-S v1.0.0, corrected to them), in the DFT code, 3 runs (99 atoms): 71 to 239 s each on 8 vCPUs (AMD EPYC).", "PBEsol points that relax a cluster, in the DFT code, 2 runs (99 atoms): 120 to 921 s each on 8 vCPUs (AMD EPYC).", "PBEsol points that relax a cluster, with the search for lower states (first steps chosen on PET-OMat-S v1.0.0, corrected to them), in the DFT code (99 atoms): 417 s on 32 vCPUs (AMD EPYC).", "PBEsol points that relax a cluster, with the search for lower states, in the DFT code (99 atoms): 472 s on 32 vCPUs (AMD EPYC).", "r²SCAN+rVV10 points that relax a cluster, with the search for lower states (first steps chosen on PET-OMat-S v1.0.0, corrected to them), in the DFT code (99 atoms): 8,387 s on 32 vCPUs (AMD EPYC 9755).", "RPBE points that relax a cluster, with the search for lower states (first steps chosen on PET-OMat-S v1.0.0, corrected to them), in the DFT code (99 atoms): 2,961 s on 32 vCPUs (Intel Xeon).", "PBEsol single points of a cluster lifted off its slab, with the search for lower states, in the DFT code, 2 runs (3 atoms): 11 to 17 s each on 8 vCPUs (AMD EPYC).", "r²SCAN+rVV10 points that relax a cluster, with the search for lower states, in the DFT code, 2 runs (99 atoms): 7,447 to 8,588 s each on 32 vCPUs (AMD EPYC 9755, Intel Xeon).", "RPBE points that relax a cluster, with the search for lower states, in the DFT code (99 atoms): 2,345 s on 32 vCPUs (Intel Xeon)."]}